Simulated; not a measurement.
{"material": "Pnma SrRuO₃(010) on Pm-3m SrTiO₃(100)", "family": "metals on semiconductors and insulators", "design": {"substrate": "SrTiO3", "film": "SrRuO3", "fit": 1}, "method": "One abrupt interface between two stoichiometric slabs in vacuum, at 0 K, with the film strained to the substrate. Indices are on the axes of each space group's standard setting. Each crystal was relaxed beforehand in r²SCAN+rVV10 in VASP. The learned potential PET-MAD ranked its faces and endings, and with D3 chose the arrangement, and but for magnetic metals and some other magnets set the film's thinning and inner displacements and each slab's far face, which DFT holds as they are. r²SCAN+rVV10 in our DFT code (PAW, 480 eV, dipole correction) relaxed up to 6 Å on each side of the interface, and the same atoms of each slab alone, for up to three pairs of endings. The values are those of the pair with the highest work of separation less the cost of its two cuts, which is the potential's less what the bare slabs gain in DFT. Band edges are those of the unstrained bulk crystals in HSE06, plus any spin–orbit shift from r²SCAN in VASP, lined up by the atoms' potentials in each slab's middle, and followed to the interface along any field there.", "check_against_measurements": {"summary": "The barriers were compared with published measurements on 249 pairs, whatever face was measured and with a pair's two barriers related by its measured gap, and were 0.45 eV off for electrons and 0.53 for holes (root mean square), with the largest misses on wide gaps. Their differences between two substrates under one metal beat predicting none, though for electrons only narrowly without the gaps of over 5 eV, but those between two metals on one substrate didn't: they were 0.44 eV off against 0.38, though 70% of those measured at 0.2 eV or more had the right sign. The works were compared with those of 62 pairs, mostly from liquid drops on ceramics or glass and then raised by 28% (the median by which the solid metals' calculated surface energies exceed their liquids' measured surface tensions), and were 0.76 J/m² too high on average, most of all on nitrides, SiC and diamond, and their differences were worse than predicting none (1.04 against 0.54 J/m²). The dipole is unchecked. Where two metals' barriers were calculated to differ by 0.65 eV or more, the measured difference was typically a third of that, so a ranking of metals is the calculation's, and may not hold in real contacts. The 25 electron barriers that were calculated at 0.6 eV or less, with 1.5 eV or more for holes, were 0.5 eV too low on average. About a fifth of the library was added after this comparison: most of its magnets, ordered alloys and semimetals, every crystal of over 24 atoms, and those with Pr, Nd or a noble gas. Eleven electron barriers with those metals, seven of them Cr's, were then 0.77 eV off, or 0.43 without Cr on BN, which was 2.2 eV too low. Three more were stopped unfinished.", "properties": {"electron barrier": {"bar": "missed, with an error in a change of substrate of 0.63 eV, against a bar of 0.40 and 1.31 for predicting no change", "least_change_taken_as_resolved": "0.65 eV"}, "hole barrier": {"bar": "missed, with an error in a change of substrate of 0.80 eV, against a bar of 0.40 and 1.71 for predicting no change", "least_change_taken_as_resolved": "0.8 eV"}}, "failed": {"a barrier's change between two metals on one substrate": "an error of 0.44 eV, against a bar of 0.40 and 0.38 for predicting no change", "work of separation": "an error in a change of 1.04 J/m², against a bar of 0.45 and 0.54 for predicting no change"}}, "known_limit": "Against measurements of liquid metals on crystals with a gap, this method's works of separation did worse than predicting no change. They are those of ideal, clean faces, and can be many times the measured ones, above all on diamond, SiC and nitrides.", "warnings": ["Nothing tests how far the two crystals would react in time, or whether this interface could be grown. Other faces, endings or oxygen contents can give very different values."], "substrate": {"formula": "SrTiO3", "space_group": "Pm-3m", "lattice_lengths_A": [3.902, 3.902, 3.902], "face": "(100)", "cells_in_the_ending": 1, "outer_planes_before_relaxing": "SrO, TiO₂ at 2.0 Å", "on_the_relaxed_bare_face": "each element's outermost atom lies at a depth of 0.0 Å for O, 0.2 Å for Sr and 1.9 Å for Ti", "hse06_gap_eV": 3.34, "r2scan_rvv10_gap_without_spin_orbit_coupling_eV": 2.27, "spin_orbit_coupling_included": true, "bare_ionisation_energy_eV": 4.59, "bare_electron_affinity_eV": 1.25}, "film": {"formula": "SrRuO3", "space_group": "Pnma", "lattice_lengths_A": [5.531, 7.848, 5.568], "face": "(010)", "cells_in_the_ending": 1, "outer_planes_before_relaxing": "Ru₂O₂, O₂ at 0.5 Å, Sr₂O₂ at 2.2 Å", "on_the_relaxed_bare_face": "each element's outermost atom lies at a depth of 0.0 Å for O, 0.3 Å for Ru and 2.1 Å for Sr", "note": "The lattice lengths are the unstrained crystal's, and the bare levels the strained film's.", "bare_work_function_eV": 4.76}, "fit": "1 cell of SrRuO₃(010) on 2 of SrTiO₃(100), with [001] along [011], in 30.5 Å² and 80 atoms; the film is strained by −0.2% and −0.9% in the plane and +0.6% along its normal", "values": {"electron_barrier_eV": 1.0, "hole_barrier_eV": 2.34, "work_of_separation_J_per_m2": 3.17, "shortest_distance_across_A": 1.98, "interface_dipole_eV": 2.5}, "standard_errors": {"work_of_separation_J_per_m2": 0.15, "interface_dipole_eV": 2.65, "shortest_distance_across_A": 0.02}, "definitions": {"electron_barrier_eV": "The substrate's conduction edge less the Fermi level.", "hole_barrier_eV": "The Fermi level less the substrate's valence edge.", "work_of_separation_J_per_m2": "The energy to part the interface into two relaxed slabs, with the film still strained.", "shortest_distance_across_A": "The shortest distance between an atom of the substrate and one of the film.", "interface_dipole_eV": "How far joining raises the film's levels against the substrate's, from where a common vacuum level puts them.", "standard_errors": "Rough allowances for tied endings, a field in a slab, charge in r²SCAN's bands or a semimetal's gap on the k-mesh. They aren't statistical, and leave out the method's own error."}, "search": ["the learned potential PET-MAD, with D3's dispersion, relaxed 32 placings of 4 pairs of endings, and has a work of separation of 3.12 J/m² for this one", "SrTiO₃ ends, before relaxing and in one cell of its face, in SrO, TiO₂ at 2.0 Å", "SrRuO₃ ends, before relaxing and in one cell of its face, in Ru₂O₂, O₂ at 0.5 Å, Sr₂O₂ at 2.2 Å", "in the search, ferromagnetic SrRuO₃ kept its bulk's structure throughout"], "other_endings": ["in the same DFT with SrTiO₃ ending in TiO₂, SrO at 2.0 Å and SrRuO₃ ending in Sr₂O₂, Ru₂O₂ at 1.8 Å, O₂ at 2.2 Å, which ranks 0.22 J/m² behind: electron barrier 0.99 eV, hole barrier 2.34 eV, dipole −2.80 eV and work of separation 2.87 J/m², with a bare ionisation energy of 7.14 eV for SrTiO₃, a bare work function of 2.00 eV for SrRuO₃ and O–Ti nearest across (its joined cell's furthest atom, of O, moved 0.15 Å)", "in the same DFT with SrTiO₃ ending in TiO₂, SrO at 2.0 Å, which ranks 0.67 J/m² behind: electron barrier 1.10 eV, hole barrier 2.23 eV, dipole −0.15 eV and work of separation 2.50 J/m², with a bare ionisation energy of 7.14 eV for SrTiO₃ and O–Ti nearest across (its joined cell's furthest atom, of O, moved 0.31 Å)", "another pair of endings ties with the first, in this ranking or in the potential's alone, so its values could have come first"], "bonding": "shortest distance across 1.98 Å (Ru–O, the film's atom first); contacts within 1.17 times their covalent radii and 0.7 Å of both atoms' shortest: Ru–O 6.6 per nm² at 1.98 Å, O–Sr 19.7 per nm² at 2.51–2.85 Å", "structure": {"cell_A": [[3.902, 3.902, 0.0], [-3.902, 3.902, 0.0], [0.0, 0.0, 43.2]], "symbols": "Ti O O Sr O Ti O O Sr O Ti O O Sr O Ti O O Sr O Ti O O Sr O Ti O O Sr O Ti O O Sr O Ti O O Sr O Ti O O Sr O Ti O O Sr O Sr Sr O O O O Ru Ru O O Sr Sr O O O O Ru Ru O O Sr Sr O O O O Ru Ru O O", "substrate_atoms": 50, "positions_from_the_learned_potential_A": [[1.89, 1.9, 7.02], [0.05, 1.98, 6.93], [-1.91, 3.94, 6.93], [3.87, 3.89, 8.76], [-1.93, 5.86, 8.86], [1.91, 1.95, 10.83], [0.02, 1.95, 10.81], [-1.92, 3.9, 10.81], [0.0, 0.0, 12.75], [1.95, 1.95, 12.75], [1.95, 1.95, 14.7], [-0.0, 1.95, 14.7], [-1.95, 3.9, 14.7], [0.0, 0.0, 16.65], [1.95, 1.95, 16.65], [1.95, 1.95, 18.6], [-0.0, 1.95, 18.6], [-1.95, 3.9, 18.6], [-3.89, 3.9, 20.55], [1.91, 1.91, 20.54], [-1.93, 5.85, 22.49], [-0.0, 2.0, 22.55], [-2.0, 3.91, 22.56], [-3.87, 3.89, 24.4], [2.06, 2.1, 24.42], [1.89, 5.81, 7.02], [0.05, 5.88, 6.93], [1.99, 3.94, 6.93], [-0.03, 3.89, 8.76], [-1.93, 1.96, 8.86], [1.91, 5.85, 10.83], [0.02, 5.85, 10.81], [1.98, 3.9, 10.81], [-0.0, 3.9, 12.75], [1.95, 5.85, 12.75], [1.95, 5.85, 14.7], [-0.0, 5.85, 14.7], [1.95, 3.9, 14.7], [-0.0, 3.9, 16.65], [1.95, 5.85, 16.65], [1.95, 5.85, 18.6], [-0.0, 5.85, 18.6], [1.95, 3.9, 18.6], [-0.0, 3.89, 20.55], [-1.92, 2.0, 20.54], [1.94, 5.83, 22.49], [-0.0, 5.8, 22.4], [2.0, 3.91, 22.4], [0.02, 3.88, 24.4], [1.8, 5.75, 24.42], [3.77, 4.01, 36.27], [-0.1, 4.03, 36.27], [-1.75, 2.18, 36.27], [1.72, 1.75, 36.27], [1.69, 3.94, 34.53], [-0.03, 6.11, 34.53], [1.92, 1.98, 34.3], [-1.98, 1.98, 34.3], [-1.75, 3.93, 34.07], [-0.03, 1.76, 34.07], [-3.83, 3.86, 32.32], [0.04, 3.83, 32.32], [1.69, 5.68, 32.32], [2.12, 2.21, 32.32], [-0.03, 1.76, 30.58], [-1.75, 3.93, 30.58], [-1.98, 1.98, 30.35], [1.92, 1.98, 30.35], [-0.03, 6.11, 30.12], [1.69, 3.94, 30.12], [3.77, 4.01, 28.38], [-0.1, 4.03, 28.38], [-1.75, 2.18, 28.38], [1.72, 1.75, 28.38], [1.69, 3.94, 26.63], [-0.03, 6.11, 26.63], [1.92, 1.98, 26.4], [-1.98, 1.98, 26.4], [-1.75, 3.93, 26.17], [-0.03, 1.76, 26.17]], "relaxed_positions_A": [[1.89, 1.9, 7.02], [0.05, 1.98, 6.93], [-1.91, 3.94, 6.93], [3.87, 3.89, 8.76], [-1.93, 5.86, 8.86], [1.91, 1.95, 10.83], [0.02, 1.95, 10.81], [-1.92, 3.9, 10.81], [0.0, 0.0, 12.75], [1.95, 1.95, 12.75], [1.95, 1.95, 14.7], [0.0, 1.95, 14.7], [-1.95, 3.9, 14.7], [0.0, 0.0, 16.65], [1.95, 1.95, 16.65], [1.95, 1.95, 18.6], [0.0, 1.95, 18.6], [-1.95, 3.9, 18.6], [-3.89, 3.9, 20.54], [1.91, 1.92, 20.55], [-1.93, 5.85, 22.5], [-0.01, 1.99, 22.55], [-1.99, 3.91, 22.55], [-3.88, 3.88, 24.4], [2.03, 2.08, 24.43], [1.89, 5.81, 7.02], [0.05, 5.88, 6.93], [1.99, 3.94, 6.93], [-0.03, 3.89, 8.76], [-1.93, 1.96, 8.86], [1.91, 5.85, 10.83], [0.02, 5.85, 10.81], [1.98, 3.9, 10.81], [0.0, 3.9, 12.75], [1.95, 5.85, 12.75], [1.95, 5.85, 14.7], [0.0, 5.85, 14.7], [1.95, 3.9, 14.7], [0.0, 3.9, 16.65], [1.95, 5.85, 16.65], [1.95, 5.85, 18.6], [0.0, 5.85, 18.6], [1.95, 3.9, 18.6], [-0.0, 3.89, 20.54], [-1.92, 1.99, 20.55], [1.95, 5.83, 22.5], [-0.0, 5.81, 22.42], [1.99, 3.91, 22.42], [0.02, 3.88, 24.4], [1.82, 5.77, 24.43], [3.78, 4.0, 36.25], [-0.1, 4.02, 36.25], [-1.74, 2.17, 36.25], [1.73, 1.74, 36.25], [1.7, 3.92, 34.5], [-0.02, 6.1, 34.5], [1.93, 1.97, 34.27], [-1.97, 1.97, 34.27], [-1.75, 3.92, 34.05], [-0.02, 1.75, 34.05], [-3.82, 3.85, 32.3], [0.05, 3.82, 32.3], [1.7, 5.67, 32.3], [2.13, 2.2, 32.3], [-0.03, 1.72, 30.57], [-1.72, 3.93, 30.57], [-1.98, 1.98, 30.35], [1.93, 1.98, 30.35], [-0.03, 6.14, 30.12], [1.66, 3.93, 30.12], [3.77, 4.01, 28.36], [-0.11, 4.03, 28.36], [-1.78, 2.16, 28.39], [1.74, 1.78, 28.39], [1.63, 3.93, 26.56], [-0.03, 6.17, 26.56], [1.91, 1.98, 26.41], [-1.98, 1.99, 26.41], [-1.69, 3.93, 26.24], [-0.03, 1.69, 26.24]], "largest_force_eV_per_A": 0.022}, "run_times": ["structure search with the learned potential PET-MAD and D3 (80 atoms): 155 s on 16 vCPUs (AMD EPYC).", "r²SCAN+rVV10 potentials and edges of a bulk crystal in our DFT code (5 atoms): 4 s on 16 vCPUs (AMD EPYC).", "HSE06 band edges of a bulk crystal in our DFT code (5 atoms): 5 s on 16 vCPUs (Intel Xeon).", "r²SCAN+rVV10 relaxation of a slab in our DFT code, 7 runs (30 to 80 atoms): 65 to 847 s each on 16 vCPUs (AMD EPYC).", "r²SCAN+rVV10 single point of a slab in our DFT code, 7 runs (30 to 80 atoms): 37 to 329 s each on 16 vCPUs (AMD EPYC)."]}